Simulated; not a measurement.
{"formula": "Sr2As3", "space_group": "Pnna", "property": "orbital make-up of the electronic states", "method": {"name": "r²SCAN+rVV10, with Löwdin's projections of the states", "program": "our DFT code", "known_error": "In our tests on 61 crystals, our DFT code and VASP agreed within 0.05 eV on a centre and 1 point on a share nine times in ten, but another choice of orbitals often changes a share by 10 to 60% of itself, and typically moves a centre by 0.1 eV, or by 0.3 for an early metal's d and 0.7 for a metal's p."}, "notes": ["Our DFT code projects the states on free atoms' orbitals, made orthogonal by Löwdin's method, and our own script averages over energy, so counts and shares are approximate.", "A shell's centre is the mean energy of the middle 80% of its filled states, over all its element's atoms, and its marks are the means around their 10% and 90% points. Its count includes its share of the bonds, so a formally empty shell has one too.", "Energies are from the Fermi level, and states are counted down to −17 eV. A shell may have gaps between its marks, so its centre is a mean and needn't be a level. Weight in a distant band can pull a mark far out, and the centre too.", "Densities of states are of both spins, and are converged to about 5%, except beside narrow peaks and in dips. Those at the Fermi level are averaged over about 0.1 eV, so beside a steep edge they take in its tail.", "The rest of the states lies in shells that aren't named, such as most elements' outer s, or in no orbital, as between the atoms. Most metals' empty p shells aren't projected on, so their neighbours' counts and shares take in part of that weight.", "The empty d shell of Sr is projected on for the shares, and not for the counts.", "The d shell of Sr is wide enough to take in part of the neighbours' states, so its weight at the Fermi level can be too high."], "values": {"filled_shells": {"As 4s": {"electrons_per_atom": 1.8, "centre_eV": -10.71, "lower_mark_eV": -12.7, "upper_mark_eV": -6.8}, "As 4p": {"electrons_per_atom": 4.0, "centre_eV": -2.77, "lower_mark_eV": -5.5, "upper_mark_eV": -1.0}}, "states_at_the_fermi_level_per_eV_per_atom": 0.25, "mean_states_per_eV_per_atom_in_ranges_from_the_fermi_level": {"−1.5 to 0 eV": 0.41, "−0.3 to 0 eV": 0.27, "0 to 0.3 eV": 0.26, "0 to 1.5 eV": 0.32}, "shares_at_the_fermi_level_percent": {"As 4p": 68, "Sr 4d": 19, "As 4s": 7, "the rest": 6}, "states_at_the_fermi_level_per_eV_per_atom_of_its_element": {"Sr 4d": 0.12, "As 4s": 0.029, "As 4p": 0.28}}, "structure": {"cell": {"a": 14.237, "b": 6.162, "c": 6.093}, "sites": [["Sr", "4c", 0.25, 0, 0.0299], ["Sr", "4d", -0.0007, 0.25, 0.25], ["As", "4d", 0.415, 0.25, 0.25], ["As", "8e", 0.1647, 0.0371, 0.5453]], "relaxed_in": "r²SCAN+rVV10", "starting_structure": "a guess, made by putting other elements into another crystal's structure, and relaxing or resizing it with learned potentials"}, "ground_state": {"method": "r²SCAN+rVV10", "program": "our DFT code", "energy_above_hull_meV_per_atom": 56, "magnetic_order": "none"}, "notes_on_the_results": {"notes": ["Within 1.5 eV of the Fermi level the density of states, per eV and atom and averaged over about 0.1 eV, is highest (0.95) at −1.40 eV. It stays above half of that from −1.58 to −1.02 eV, which reaches beyond those 1.5 eV. Within 1.5 eV of the Fermi level it is lowest (0.092) at −0.85 eV.", "The remaining notes are on the crystal's structure and ground state.", "Another structure of this formula, one built by analogy with a form of Sr₂Sb₃, in space group P2_1/c, lies 54 meV per atom below the crystal."]}, "run_times": {"this_property": ["Our DFT code, r²SCAN+rVV10 single point with density of states, 2 runs (20 atoms, 108 k-points, 605-point k-mesh for the density of states): 60 s to 2.4 min each on 16 vCPUs.", "Of these, the runs added for the analysis of the shells (methods run: r²SCAN+rVV10) used 16 vCPU-minutes.", "Of these, the runs added for the analysis of the Fermi level (methods run: r²SCAN+rVV10) used 38 vCPU-minutes.", "A calculation may also rest on runs that weren't added for it."]}}